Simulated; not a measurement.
{"material": "P4₂/mnm CoF₂(100) on R-3m KNdTe₂(10-14)", "family": "junctions of semiconductors and insulators", "design": {"substrate": "KNdTe2", "film": "CoF2", "fit": 1}, "method": "One abrupt interface between two stoichiometric slabs in vacuum, at 0 K, with the film strained to the substrate. Indices are on the axes of each space group's standard setting. Each crystal was relaxed beforehand in r²SCAN+rVV10 in VASP. The learned potential PET-MAD ranked its faces and endings, and with D3 chose the arrangement, and but for magnetic metals and some other magnets set the film's thinning and inner displacements and each slab's far face, which DFT holds as they are. r²SCAN+rVV10 in our DFT code (PAW, 480 eV, dipole correction) relaxed up to 6 Å on each side of the interface, and the same atoms of each slab alone, for up to three pairs of endings. The values are those of the pair with the highest work of separation less the cost of its two cuts, which is the potential's less what the bare slabs gain in DFT. Band edges are those of the unstrained bulk crystals in HSE06, plus any spin–orbit shift from r²SCAN in VASP, lined up by the atoms' potentials in each slab's middle, and followed to the interface along any field there.", "check_against_measurements": {"summary": "The valence offsets were compared with published measurements on 103 pairs, whatever face was measured, and the conduction offsets on 40, many of them derived from measured gaps. They were 0.91 and 0.93 eV off (root mean square). Half of the valence offsets were within 0.38 eV, but 19 missed by over 1 eV, and the worst by 3.9 eV. Sorted afterwards, those with a face that is said to be made neutral by a partly filled plane, or with a warning of a field, did no better than predicting no change, and those with a gap of over 6 eV were about 1.2 eV off. The work and the dipole are unchecked. About a fifth of the library was added after this comparison: most of its magnets, ordered alloys and semimetals, every crystal of over 24 atoms, and those with Pr, Nd or a noble gas.", "properties": {"valence offset": {"bar": "missed, with a mean error in a change of 0.92 eV, against a bar of 0.35 and 1.76 for predicting no change", "least_change_taken_as_resolved": "0.95 eV"}, "conduction offset": {"bar": "missed, with a mean error in a change of 0.70 eV, against a bar of 0.35 and 1.42 for predicting no change", "least_change_taken_as_resolved": "0.95 eV"}}}, "warnings": ["HSE06 can miss a magnet's gap by over 1 eV. It makes those of iron(III)'s and chromium(III)'s oxides too wide, and those of manganese(II)'s compounds too narrow.", "The 4f electrons of Nd are held in the core, as for a trivalent atom, by pslibrary's PAW files with an added f projector that was set by agreement with VASP.", "In real KNdTe₂, 4f levels can lie inside this gap, which may then be narrower, and neither code has them.", "Nothing tests how far the two crystals would react in time, or whether this interface could be grown. Other faces, endings or oxygen contents can give very different values."], "caution": "Some of these results are doubtful; see the notes after them.", "substrate": {"formula": "KNdTe2", "space_group": "R-3m", "lattice_lengths_A": [4.596, 4.596, 24.346], "face": "(10-14)", "cells_in_the_ending": 1, "outer_planes_before_relaxing": "KNdTe₂, KNdTe₂ at 3.5 Å", "on_the_relaxed_bare_face": "each element's outermost atom lies at a depth of 0.0 Å for Te, 0.1 Å for K and 0.5 Å for Nd", "hse06_gap_eV": 1.59, "r2scan_rvv10_gap_without_spin_orbit_coupling_eV": 1.52, "spin_orbit_coupling_included": true, "bare_ionisation_energy_eV": 4.68, "bare_electron_affinity_eV": 3.09}, "film": {"formula": "CoF2", "space_group": "P4_2/mnm", "lattice_lengths_A": [4.632, 4.632, 3.179], "face": "(100)", "cells_in_the_ending": 1, "outer_planes_before_relaxing": "F, Co at 0.9 Å, F at 1.8 Å, F at 2.3 Å", "on_the_relaxed_bare_face": "each element's outermost atom lies at a depth of 0.0 Å for F and 0.9 Å for Co", "space_group_note": "The group is that without the spins. The cell was relaxed in a magnetic order of lower symmetry.", "note": "The lattice lengths are the unstrained crystal's, and the bare levels the strained film's.", "hse06_gap_eV": 4.97, "r2scan_rvv10_gap_without_spin_orbit_coupling_eV": 1.71, "spin_orbit_coupling_included": false, "bare_ionisation_energy_eV": 7.99, "bare_electron_affinity_eV": 3.03}, "fit": "3 cells of CoF₂(100) on 1 of KNdTe₂(10-14), with [010] along [1-210], in 44.6 Å² and 100 atoms; the film is strained by +1.7% and −0.8% in the plane and −0.5% along its normal", "values": {"valence_offset_eV": -2.26, "conduction_offset_eV": 1.12, "work_of_separation_J_per_m2": 0.83, "shortest_distance_across_A": 2.37, "interface_dipole_eV": 1.06, "alignment": "straddling (type I), with the lower conduction edge in KNdTe₂ and the higher valence edge in KNdTe₂"}, "standard_errors": {}, "definitions": {"valence_offset_eV": "The film's valence edge less the substrate's.", "conduction_offset_eV": "The film's conduction edge less the substrate's.", "work_of_separation_J_per_m2": "The energy to part the interface into two relaxed slabs, with the film still strained.", "shortest_distance_across_A": "The shortest distance between an atom of the substrate and one of the film.", "interface_dipole_eV": "How far joining raises the film's levels against the substrate's, from where a common vacuum level puts them."}, "search": ["the learned potential PET-MAD, with D3's dispersion, relaxed 32 placings, and has a work of separation of 0.93 J/m² for this one", "KNdTe₂ ends, before relaxing and in one cell of its face, in KNdTe₂, KNdTe₂ at 3.5 Å", "CoF₂ ends, before relaxing and in one cell of its face, in F, Co at 0.9 Å, F at 1.8 Å, F at 2.3 Å", "the potential has no spin, and was given La in place of Nd and Zn in place of Co"], "other_endings": [], "bonding": "shortest distance across 2.37 Å (F–Nd, the film's atom first); contacts within 1.17 times their covalent radii and 0.7 Å of both atoms' shortest: F–Nd 4.5 per nm² at 2.37–2.43 Å, F–K 2.2 per nm² at 2.44 Å, Co–Te 4.5 per nm² at 2.75–3.08 Å", "magnetism": ["bulk CoF₂ is antiferromagnetic, with 2.7 µB on Co, which came lowest from 7 collinear starts in VASP's r²SCAN before it was relaxed; longer and non-collinear orders weren't tried, and the real crystal's may differ", "in our DFT code's spheres, which differ from VASP's, its magnetic atoms nearest the interface have 2.5 to 2.6 µB on Co, against 2.5 µB on Co at the bare face; inside the slab they have 2.6 µB on Co", "CoF₂'s cells are counted as magnetic ones, and its slab's moments needn't cancel", "with spins started as in the bulk, the joined cell has 0.0 µB, and its parts 0.0"], "moments_of_the_structures_atoms_bohr_magnetons": [0.0, -0.0, 0.0, 0.0, 0.0, 0.0, 0.0, 0.0, 0.0, 0.0, 0.0, 0.0, 0.0, 0.0, 0.0, 0.0, 0.0, 0.0, 0.0, 0.0, 0.0, 0.0, 0.0, 0.01, 0.04, 0.0, 0.0, 0.04, -0.09, -2.54, -0.01, 0.01, 2.58, 0.02, -0.02, -2.58, -0.02, 0.02, 2.58, 0.02, -0.02, -2.58, -0.02, 0.02, 2.58, 0.02, -0.02, -2.59, -0.03, 0.02, 2.56, 0.08, -0.09, -2.54, -0.01, 0.01, 2.58, 0.02, -0.02, -2.58, -0.02, 0.02, 2.58, 0.02, -0.02, -2.58, -0.02, 0.02, 2.58, 0.02, -0.02, -2.57, -0.02, 0.03, 2.55, 0.06, -0.09, -2.54, -0.01, 0.01, 2.58, 0.02, -0.02, -2.58, -0.02, 0.02, 2.58, 0.02, -0.02, -2.58, -0.02, 0.02, 2.58, 0.02, -0.01, -2.58, -0.02, 0.03, 2.51, 0.06], "structure": {"cell_A": [[4.596, 0.0, 0.0], [0.0, 9.696, 0.0], [0.0, 0.0, 53.76]], "symbols": "Te K Nd Te Te K Nd Te Te K Nd Te Te K Nd Te Te K Nd Te Te K Nd Te Te K Nd Te F Co F F Co F F Co F F Co F F Co F F Co F F Co F F Co F F Co F F Co F F Co F F Co F F Co F F Co F F Co F F Co F F Co F F Co F F Co F F Co F F Co F F Co F F Co F F Co F", "substrate_atoms": 28, "positions_from_the_learned_potential_A": [[2.3, 8.79, 6.61], [0.01, 6.15, 6.78], [0.0, 1.19, 7.02], [2.3, 3.46, 6.94], [4.59, 1.32, 10.15], [2.3, 8.4, 10.16], [2.3, 3.59, 10.17], [4.59, 5.81, 10.3], [2.3, 3.62, 13.43], [4.6, 0.98, 13.57], [4.6, 5.83, 13.57], [2.3, 8.04, 13.71], [4.6, 5.8, 16.76], [2.3, 3.16, 16.9], [2.3, 8.01, 16.9], [0.0, 0.52, 17.04], [2.3, 7.98, 20.09], [4.6, 5.34, 20.23], [4.6, 0.49, 20.23], [2.3, 2.7, 20.37], [4.59, 0.5, 23.39], [2.29, 7.56, 23.73], [2.3, 2.78, 23.66], [4.59, 4.98, 23.89], [2.35, 2.58, 26.82], [4.55, 0.01, 26.72], [0.0, 4.82, 27.31], [2.3, 7.21, 27.3], [3.09, 7.94, 47.15], [3.66, 9.56, 46.21], [0.12, 7.96, 45.33], [2.36, 9.57, 44.72], [1.41, 7.96, 43.84], [0.5, 9.57, 42.94], [2.8, 7.96, 42.42], [3.71, 9.57, 41.52], [0.01, 7.96, 40.61], [2.31, 9.57, 40.12], [1.41, 7.96, 39.21], [0.52, 9.57, 38.3], [2.82, 7.95, 37.82], [3.71, 9.57, 36.91], [0.01, 7.96, 36.0], [2.31, 9.57, 35.51], [1.41, 7.96, 34.61], [0.5, 9.56, 33.65], [2.79, 8.0, 33.08], [3.78, 9.56, 32.17], [0.15, 7.96, 31.22], [2.5, 9.63, 30.62], [1.47, 8.03, 29.68], [0.51, 0.08, 29.1], [3.09, 1.48, 47.15], [3.66, 3.1, 46.21], [0.12, 1.49, 45.33], [2.36, 3.11, 44.72], [1.41, 1.49, 43.84], [0.5, 3.11, 42.94], [2.8, 1.49, 42.42], [3.71, 3.11, 41.52], [0.01, 1.5, 40.61], [2.31, 3.11, 40.12], [1.41, 1.49, 39.21], [0.52, 3.1, 38.3], [2.82, 1.49, 37.82], [3.71, 3.11, 36.91], [0.01, 1.5, 36.0], [2.31, 3.11, 35.51], [1.41, 1.49, 34.61], [0.46, 3.09, 33.77], [2.73, 1.44, 33.1], [3.65, 3.06, 32.41], [0.12, 1.57, 31.45], [2.49, 3.08, 30.7], [1.39, 1.58, 29.91], [0.44, 3.33, 29.22], [3.09, 4.71, 47.15], [3.66, 6.33, 46.21], [0.12, 4.73, 45.33], [2.36, 6.34, 44.72], [1.41, 4.72, 43.84], [0.5, 6.34, 42.94], [2.8, 4.72, 42.42], [3.71, 6.34, 41.52], [0.01, 4.73, 40.61], [2.31, 6.34, 40.12], [1.41, 4.72, 39.21], [0.52, 6.34, 38.3], [2.82, 4.72, 37.82], [3.71, 6.34, 36.91], [0.01, 4.73, 36.0], [2.31, 6.34, 35.51], [1.41, 4.72, 34.61], [0.48, 6.38, 33.7], [2.62, 4.73, 33.04], [3.73, 6.42, 32.28], [0.02, 4.68, 31.66], [2.42, 6.37, 30.76], [1.45, 4.72, 30.39], [0.23, 5.89, 29.33]], "relaxed_positions_A": [[2.3, 8.79, 6.61], [0.01, 6.15, 6.78], [0.0, 1.19, 7.02], [2.3, 3.46, 6.94], [4.59, 1.32, 10.15], [2.3, 8.4, 10.16], [2.3, 3.59, 10.17], [4.59, 5.81, 10.3], [2.3, 3.62, 13.43], [4.6, 0.98, 13.57], [4.6, 5.83, 13.57], [2.3, 8.04, 13.71], [4.6, 5.8, 16.76], [2.3, 3.16, 16.9], [2.3, 8.01, 16.9], [0.0, 0.52, 17.04], [2.3, 7.98, 20.09], [4.6, 5.34, 20.23], [4.6, 0.49, 20.23], [2.3, 2.7, 20.37], [4.59, 0.51, 23.4], [2.29, 7.54, 23.67], [2.29, 2.72, 23.64], [4.59, 4.89, 23.96], [2.32, 2.55, 26.95], [4.54, -0.05, 26.71], [-0.0, 4.82, 27.28], [2.31, 7.11, 27.24], [3.09, 7.96, 47.07], [3.66, 9.57, 46.13], [0.12, 7.97, 45.25], [2.36, 9.58, 44.64], [1.42, 7.97, 43.76], [0.5, 9.58, 42.86], [2.8, 7.97, 42.34], [3.71, 9.59, 41.43], [0.01, 7.97, 40.52], [2.31, 9.59, 40.04], [1.41, 7.97, 39.13], [0.52, 9.58, 38.22], [2.82, 7.97, 37.74], [3.71, 9.59, 36.83], [0.01, 7.97, 35.92], [2.31, 9.59, 35.43], [1.41, 7.97, 34.52], [0.49, 9.58, 33.63], [2.79, 8.01, 33.06], [3.76, 9.59, 32.1], [0.12, 7.97, 31.3], [2.46, 9.63, 30.58], [1.43, 7.95, 29.7], [0.48, -0.05, 29.1], [3.09, 1.49, 47.07], [3.66, 3.11, 46.13], [0.12, 1.51, 45.25], [2.36, 3.12, 44.64], [1.42, 1.5, 43.76], [0.5, 3.12, 42.86], [2.8, 1.5, 42.34], [3.71, 3.12, 41.43], [0.01, 1.51, 40.52], [2.31, 3.12, 40.04], [1.41, 1.5, 39.13], [0.52, 3.12, 38.22], [2.82, 1.5, 37.74], [3.71, 3.12, 36.83], [0.01, 1.51, 35.92], [2.31, 3.12, 35.43], [1.41, 1.5, 34.52], [0.47, 3.1, 33.71], [2.78, 1.47, 33.06], [3.71, 3.07, 32.27], [0.15, 1.54, 31.35], [2.46, 3.08, 30.69], [1.41, 1.57, 29.73], [0.37, 3.41, 29.23], [3.09, 4.72, 47.07], [3.66, 6.34, 46.13], [0.12, 4.74, 45.25], [2.36, 6.35, 44.64], [1.42, 4.74, 43.76], [0.5, 6.35, 42.86], [2.8, 4.74, 42.34], [3.71, 6.35, 41.43], [0.01, 4.74, 40.52], [2.31, 6.35, 40.04], [1.41, 4.74, 39.13], [0.52, 6.35, 38.22], [2.82, 4.73, 37.74], [3.71, 6.35, 36.83], [0.01, 4.74, 35.92], [2.31, 6.35, 35.43], [1.41, 4.74, 34.52], [0.47, 6.37, 33.69], [2.68, 4.74, 33.01], [3.73, 6.41, 32.23], [0.07, 4.72, 31.61], [2.39, 6.41, 30.76], [1.48, 4.74, 30.27], [0.26, 6.0, 29.32]], "largest_force_eV_per_A": 0.056}, "notes_on_the_results": {"warnings": ["CoF₂'s d shells can be filled in several ways of nearly equal energy, and no lower one was sought, in the bulk or in a slab. Its gap and the work are less sure for that."]}, "run_times": ["structure search with the learned potential PET-MAD and D3 (100 atoms): 211 s on 16 vCPUs (Intel Xeon).", "r²SCAN+rVV10 potentials and edges of a bulk crystal in our DFT code, 2 runs (4 to 6 atoms): 5 to 6 s each on 16 vCPUs (AMD EPYC).", "HSE06 band edges of a bulk crystal in our DFT code (4 atoms): 37 s on 16 vCPUs (AMD EPYC).", "HSE06 band edges of a bulk crystal in our DFT code (6 atoms): 8 s on 16 vCPUs (AMD EPYC).", "r²SCAN+rVV10 relaxation of a slab in our DFT code, 3 runs (28 to 100 atoms): 44 to 988 s each on 16 vCPUs (AMD EPYC).", "r²SCAN+rVV10 single point of a slab in our DFT code, 3 runs (28 to 100 atoms): 23 to 401 s each on 16 vCPUs (AMD EPYC)."]}